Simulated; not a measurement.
{"formula": "LaEu3Si4", "space_group": "Pmm2", "property": "Bader charges", "method": {"name": "r²SCAN, with Bader's analysis of the density", "program": "our DFT code", "known_error": "In our tests on over 100 crystals, our DFT code's and VASP's mean charges of an element differed by 0.01 e in the median, and by about 0.3 e at most, in perchlorates, where our DFT code's match a calculation with all the electrons."}, "notes": ["A Bader charge is not an oxidation state: in a salt it's usually smaller, and in an alloy it also counts how the atoms share the space.", "Our own script averages the atoms' charges, and gives any maximum of the density on a bond between two like atoms of a non-metal or metalloid to those atoms.", "Electrons between the atoms, as in an electride, count as an atom's unless the density has a maximum there.", "The remaining notes are on the crystal's structure and ground state.", "r²SCAN puts Eu's filled 4f levels too high, which narrows the gap of a compound of divalent Eu or closes it, and its volume can be 5% too small.", "r²SCAN can choose the wrong magnetic order in a metal."], "values": {"mean_charges_e": {"La": 1.25, "Eu": 1.16, "Si": -1.18}, "mean_basin_volumes_Å3": {"La": 25.4, "Eu": 22.2, "Si": 27.4}}, "structure": {"cell": {"a": 3.958, "b": 4.577, "c": 11.119}, "sites": [["La", "1a", 0, 0, 0], ["Eu", "1b", 0, 0.5, 0.5002], ["Eu", "1c", 0.5, 0, 0.2871], ["Eu", "1d", 0.5, 0.5, 0.781], ["Si", "1a", 0, 0, 0.7079], ["Si", "1b", 0, 0.5, 0.2076], ["Si", "1c", 0.5, 0, 0.5766], ["Si", "1d", 0.5, 0.5, 0.0771]], "relaxed_in": "r²SCAN", "starting_structure": "a guess, made by putting other elements into another crystal's structure, and relaxing or resizing it with learned potentials"}, "ground_state": {"method": "r²SCAN", "program": "our DFT code", "energy_above_hull_meV_per_atom": 0, "magnetic_order": "ferromagnetic"}, "run_times": {"this_property": ["Our DFT code, r²SCAN single point with Bader charges (8 atoms, 504 k-points, spin-polarised): 1.7 min on 16 vCPUs (Intel Xeon)."]}}